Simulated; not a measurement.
{"title": "Diffusion of Ar through Pd₂Si, as an interstitial", "series": ["Ar in silicides, between the sites", "Light impurities in Pd₂Si, between the sites"], "method": "Plane-wave PAW DFT in VASP 6.6.1, in a neutral periodic cell of the ideal crystal, of fixed size, with no spin–orbit coupling. The supercells have no spin, though PBEsol tested the guest's main structures for a moment. The learned potentials PET-OMat-S 1.0 and PET-MAD-S 1.6 proposed structures and shaped the optimiser's steps, and give none of the values. r²SCAN relaxed them with quicker settings: a coarse 2×2×2 k-mesh, a smearing of 0.2 eV, a cutoff of 400 eV, and softer PAW datasets, some with fewer semicore shells. Those also gave the guest's force constants, by central differences with the host held still. Its final energies are single points at 500 eV, with the recommended or harder datasets, on a 5×5×4 mesh in the coarse mesh's density (Harris's energy), extrapolated from a smearing of 0.1 eV to none. For those each structure was given any symmetry that it had within 0.1 Å, and stretched to those datasets' lattice, which was relaxed at 800 eV. r²SCAN+rVV10, PBEsol and RPBE gave single points at those structures on the coarse mesh, stretched to each one's own lattice (for r²SCAN+rVV10 only to first order, by the pressure), and take r²SCAN's correction for the mesh and its force constants. Each relaxed its own gases and elements.", "search": "Between them the potentials found 40 forms and tried 190 paths. r²SCAN's runs on those that could matter numbered 81 for single points, 3 for relaxations and 12 for searches for saddles. Each new saddle that converged was followed down to its ends. Twenty random cases were searched again, harder and from another seed but with the same potentials. They gave no path that was over 0.02 eV (1%) lower. The guest may push out a host atom that stays near, but the crystal has no other defect. In a real film, grain boundaries are often much faster than the lattice.", "definitions": "A migration barrier is the highest saddle of the lowest path found on which the guest can travel without end in those directions, over its lowest form. Directions are on the conventional cell's three axes. The diffusivity is a lone interstitial's, from harmonic transition-state theory for each hop found, summed over the crystal's network of them. It counts only the guest's own vibrations, and leaves out the host's, tunnelling, recrossing, expansion, melting and changes of phase. The theory fails where a barrier is under a few kT, and an error of 0.1 eV is 0.75 decades at 400 °C. The activation energy and D₀ are those of the tangent to ln D against 1/kT. The permeability is the interstitials' steady flux times a film's thickness, with 1 bar of each named gas on one side and no guest on the other. It assumes a dilute solution, surfaces in equilibrium with the gases, and that no compound of the guest forms, so under a reactive gas it's only a coefficient, to be scaled down to the guest's real activity. A relaxation volume is the defect's swelling of the crystal at a fixed shape: the rise in the cell's pressure times its volume, over the bulk modulus for an even scaling of the perfect crystal. A free crystal's can differ much where the crystal is anisotropic or its atoms shift under pressure, and a small one even in sign. The strain energy is roughly what the even swelling would release, and hasn't been taken off.", "known_errors": "We found no sound measurement for this sort of guest and host, so these values are unchecked. In tests, a still finer mesh moved barriers by up to 0.04 eV (3%) in eight cases, harder datasets at 600 eV by up to 0.01 eV (1%) in six, and a self-consistent density by as much in five. The fine mesh's own correction can be 0.2 eV (about 10%), so the path that the coarse one chose may not be quite the lowest. The cell's size wasn't tested. Relaxation volumes come from the coarse mesh, and were up to 12% off for five interstitials, and probably about 20% for copper's vacancy, though one doubtful test gave 50%. A hop that seemed to lie well under the highest had only one single point, which can miss its top.", "doubts": ["Some of these results are doubtful; see the notes after them."], "host": {"name": "Pd₂Si", "structure": "Fe₂P type", "space_group": "P-62m (189)", "r²SCAN lattice constants, Å": [6.475, 6.475, 3.509], "r²SCAN bulk modulus, under a uniform stretch with no relaxation, GPa": 197, "supercell": "108 sites, about 11 Å or more from their images", "formation energy, eV per atom": {"r²SCAN": -0.69, "r²SCAN+rVV10": -0.7, "PBEsol": -0.76, "RPBE": -0.66}, "r²SCAN mean Bader charges, e": {"Pd": -0.39, "Si": 0.77}}, "traps": "In r²SCAN, the Pd vacancy binds this guest by 2.02 eV. That vacancy isn't a plain one: with the guest a host atom leaves its site. In r²SCAN, the Si vacancy binds this guest by 2.20 eV. With vacancies in equilibrium, r²SCAN has at most about 10^-4 of the guests as interstitials at 400 °C. So a measured diffusivity would be that much lower, unless the guest moves faster with vacancies, which wasn't calculated. Such traps lower the effective diffusivity, but not the steady permeation by interstitials.", "values": {"migration barrier within the (0 0 1) plane, eV": {"static": {"r²SCAN": 2.3, "r²SCAN+rVV10": 2.43, "PBEsol": 2.5, "RPBE": 2.08}, "with zero-point energies": {"r²SCAN": 2.29, "r²SCAN+rVV10": 2.42, "PBEsol": 2.49, "RPBE": 2.07}}, "migration barrier in all three dimensions, eV": {"static": {"r²SCAN": 2.56, "r²SCAN+rVV10": 2.7, "PBEsol": 2.72, "RPBE": 2.27}, "with zero-point energies": {"r²SCAN": 2.54, "r²SCAN+rVV10": 2.69, "PBEsol": 2.71, "RPBE": 2.26}}, "agreement": "r²SCAN, r²SCAN+rVV10, PBEsol and RPBE put the lowest static barrier from 2.08 to 2.50 eV, a spread of 18% of r²SCAN's value.", "diffusivity in the fastest direction": {"direction, in r²SCAN at 400 °C": "within the (0 0 1) plane", "log₁₀ D, with D in m²/s": {"100 °C": {"r²SCAN": -37.4, "r²SCAN+rVV10": -39.1, "PBEsol": -40.1, "RPBE": -34.4}, "400 °C": {"r²SCAN": -23.5, "r²SCAN+rVV10": -24.5, "PBEsol": -25.0, "RPBE": -21.9}, "800 °C": {"r²SCAN": -17.1, "r²SCAN+rVV10": -17.7, "PBEsol": -18.1, "RPBE": -16.1}}, "activation energy at 400 °C, eV": {"r²SCAN": 2.3, "r²SCAN+rVV10": 2.42, "PBEsol": 2.49, "RPBE": 2.07}, "log₁₀ D₀ at 400 °C, with D₀ in m²/s": {"r²SCAN": -6.3, "r²SCAN+rVV10": -6.3, "PBEsol": -6.3, "RPBE": -6.3}}, "diffusivity in the slowest direction": {"direction, in r²SCAN at 400 °C": "along [0 0 1]", "log₁₀ D, with D in m²/s": {"100 °C": {"r²SCAN": -40.0, "r²SCAN+rVV10": -41.9, "PBEsol": -42.0, "RPBE": -36.2}, "400 °C": {"r²SCAN": -24.6, "r²SCAN+rVV10": -25.7, "PBEsol": -25.7, "RPBE": -22.5}, "800 °C": {"r²SCAN": -17.5, "r²SCAN+rVV10": -18.2, "PBEsol": -18.1, "RPBE": -16.2}}, "activation energy at 400 °C, eV": {"r²SCAN": 2.55, "r²SCAN+rVV10": 2.69, "PBEsol": 2.72, "RPBE": 2.27}, "log₁₀ D₀ at 400 °C, with D₀ in m²/s": {"r²SCAN": -5.5, "r²SCAN+rVV10": -5.5, "PBEsol": -5.3, "RPBE": -5.5}}, "log₁₀ of the permeability in the fastest direction, in atoms m⁻¹ s⁻¹": {"under Ar": {"100 °C": {"r²SCAN": -92.2, "r²SCAN+rVV10": -94.3, "PBEsol": -101.0, "RPBE": -90.6}, "400 °C": {"r²SCAN": -44.3, "r²SCAN+rVV10": -45.5, "PBEsol": -49.2, "RPBE": -43.4}, "800 °C": {"r²SCAN": -22.1, "r²SCAN+rVV10": -22.8, "PBEsol": -25.2, "RPBE": -21.5}}}}, "the lowest form, in r²SCAN": {"form": "The guest lies 1.75 Å from the nearest site, which is one of Si. Sites with no atom of their own within 0.7 Å: Si (1.8 Å from the guest), Si (1.8 Å from the guest). An atom of Si (2.9 Å from the guest) lies off the sites, or shares one. An atom of Si (2.9 Å from the guest) lies off the sites, or shares one.", "guest's nearest atoms' distances, Å": {"Pd": [2.64, 2.64, 2.64, 3.02, 3.02, 3.02, 3.02, 3.02, 3.02], "Si": [2.94, 2.94]}, "guest's Bader charge, e": -0.11, "guest's Bader volume, Å³": 15.7, "quanta of the guest's vibrations, meV": [23, 26, 26], "relaxation volume, Å³": 29.9, "strain energy of the fixed cell, eV": 0.36, "atoms around the guest (x y z from it, Å)": "Pd -0.63 -2.56 0.00; Pd -1.90 1.82 0.00; Pd 2.53 0.74 0.00; Si 0.00 0.00 2.94; Si 0.00 0.00 -2.94; Pd -2.32 -0.41 1.90; Pd 1.51 -1.80 1.90; Pd 0.81 2.21 1.90; Pd -2.32 -0.41 -1.90; Pd 1.51 -1.80 -1.90; Pd 0.81 2.21 -1.90"}, "the highest saddle for travel within the (0 0 1) plane, in r²SCAN": {"on a hop in which": "an atom of Pd moves 2.41 Å, an atom of Si moves 2.21 Å, an atom of Pd moves 1.66 Å and the guest moves 1.1 Å", "form": "The guest lies 1.33 Å from the nearest site, which is one of Pd. Sites with no atom of their own within 0.7 Å: Pd (1.3 Å from the guest), Si (1.8 Å from the guest), Si (1.9 Å from the guest), Si (3.6 Å from the guest), Si (6.3 Å from the guest). An atom of Si (3.7 Å from the guest) stands on a site of Pd. An atom of Pd (2.7 Å from the guest) lies off the sites, or shares one. An atom of Si (3.0 Å from the guest) lies off the sites, or shares one. An atom of Si (3.0 Å from the guest) lies off the sites, or shares one. An atom of Pd (5.8 Å from the guest) lies off the sites, or shares one. An atom of Si (6.5 Å from the guest) lies off the sites, or shares one.", "guest's nearest atoms' distances, Å": {"Pd": [2.73, 2.77, 2.77, 2.8, 2.83, 2.89, 2.93, 3.35, 3.39], "Si": [2.97, 3.04, 3.29]}, "guest's Bader charge, e": -0.1, "guest's Bader volume, Å³": 16.0, "quanta of the guest's vibrations, meV": [22, 24, 27], "relaxation volume, Å³": 38.9, "strain energy of the fixed cell, eV": 0.61, "atoms around the guest (x y z from it, Å)": "Pd -0.06 -2.66 0.60; Pd 1.79 -1.21 -1.74; Pd -1.40 2.40 0.05; Pd 2.57 1.12 0.06; Pd -2.09 0.22 -1.89; Pd -2.07 0.19 2.00; Pd 1.86 -1.06 2.00; Si 0.20 0.60 -2.90; Si 0.21 0.52 2.98; Si -3.08 -1.16 0.08; Pd 0.91 2.68 -1.80; Pd 0.91 2.65 1.91"}, "the highest saddle for travel in all three dimensions, in r²SCAN": {"on a hop in which": "an atom of Si moves 2.49 Å and an atom of Pd moves 1.0 Å", "form": "The guest lies 1.74 Å from the nearest site, which is one of Pd. Sites with no atom of their own within 0.7 Å: Pd (1.7 Å from the guest), Si (1.8 Å from the guest), Si (1.9 Å from the guest), Pd (1.9 Å from the guest), Pd (2.5 Å from the guest). An atom of Si (2.5 Å from the guest) lies off the sites, or shares one. An atom of Pd (2.6 Å from the guest) lies off the sites, or shares one. An atom of Pd (2.7 Å from the guest) lies off the sites, or shares one. An atom of Si (2.9 Å from the guest) lies off the sites, or shares one. An atom of Pd (3.4 Å from the guest) lies off the sites, or shares one.", "guest's nearest atoms' distances, Å": {"Si": [2.52, 2.89], "Pd": [2.63, 2.72, 2.73, 2.81, 3.2]}, "guest's Bader charge, e": -0.12, "guest's Bader volume, Å³": 16.5, "quanta of the guest's vibrations, meV": [19, 22, 27], "relaxation volume, Å³": 41.2, "strain energy of the fixed cell, eV": 0.68, "atoms around the guest (x y z from it, Å)": "Si -1.25 1.50 1.58; Pd -0.90 -2.47 -0.06; Pd 2.31 1.43 0.04; Pd 1.25 -1.63 1.80; Pd 1.20 -1.56 -2.01; Si -0.34 0.31 -2.86; Pd 0.46 2.54 -1.90; Si 2.91 -1.50 -0.06; Pd -2.68 -0.07 -1.95; Pd 0.60 2.76 1.84; Pd -2.89 -0.10 1.75; Pd -2.73 2.04 -0.12"}, "path": {"about": "These hops can be repeated without end, with any steps between forms that differ by under 0.35 Å, which are taken to have no barrier and aren't listed. Energies here are r²SCAN's with the quicker settings, which can be 0.1 eV or more off, over form A, which is the lowest. A form with no energy wasn't fully relaxed in DFT, and its shape may be a learned potential's.", "forms": {"A": {"energy, eV": 0.0, "form": "The guest lies 1.75 Å from the nearest site, which is one of Si. Sites with no atom of their own within 0.7 Å: Si (1.8 Å from the guest), Si (1.8 Å from the guest). An atom of Si (2.9 Å from the guest) lies off the sites, or shares one. An atom of Si (2.9 Å from the guest) lies off the sites, or shares one.", "guest's nearest atoms' distances, Å": {"Pd": [2.64, 2.64, 2.64, 3.02, 3.02, 3.02, 3.02, 3.02, 3.02], "Si": [2.94, 2.94]}}, "B": {"energy, eV": null, "form": "The guest lies 0.9 Å from the nearest site, which is one of Pd. Sites with no atom of their own within 0.7 Å: Pd (0.9 Å from the guest), Si (2.0 Å from the guest), Si (2.1 Å from the guest), Pd (3.8 Å from the guest). An atom of Pd (3.4 Å from the guest) stands on a site of Si. An atom of Si (3.0 Å from the guest) lies off the sites, or shares one. An atom of Si (3.1 Å from the guest) lies off the sites, or shares one. An atom of Si (3.1 Å from the guest) lies off the sites, or shares one. An atom of Pd (5.3 Å from the guest) lies off the sites, or shares one.", "guest's nearest atoms' distances, Å": {"Pd": [2.78, 2.8, 2.84, 2.9, 3.02, 3.04, 3.35, 3.51, 3.52], "Si": [2.97, 3.05, 3.07, 3.1, 3.34]}}, "C": {"energy, eV": null, "form": "The guest is on a site of Pd, 0.66 Å from its centre. Sites with no atom of their own within 0.7 Å: Si (2.1 Å from the guest), Si (2.3 Å from the guest), Pd (3.6 Å from the guest). An atom of Pd (3.4 Å from the guest) stands on a site of Si. An atom of Si (2.9 Å from the guest) lies off the sites, or shares one. An atom of Si (3.0 Å from the guest) lies off the sites, or shares one. An atom of Si (3.0 Å from the guest) lies off the sites, or shares one. An atom of Pd (5.1 Å from the guest) lies off the sites, or shares one.", "guest's nearest atoms' distances, Å": {"Pd": [2.81, 2.82, 2.87, 2.98, 3.13, 3.14, 3.31, 3.34, 3.44], "Si": [2.89, 2.98, 3.02, 3.02, 3.21]}}, "D": {"energy, eV": null, "form": "The guest lies 0.84 Å from the nearest site, which is one of Pd. Sites with no atom of their own within 0.7 Å: Pd (0.8 Å from the guest), Si (2.1 Å from the guest), Si (2.1 Å from the guest), Pd (3.7 Å from the guest). An atom of Pd (3.6 Å from the guest) stands on a site of Si. An atom of Si (2.9 Å from the guest) lies off the sites, or shares one. An atom of Si (3.1 Å from the guest) lies off the sites, or shares one. An atom of Si (3.1 Å from the guest) lies off the sites, or shares one. An atom of Pd (5.1 Å from the guest) lies off the sites, or shares one.", "guest's nearest atoms' distances, Å": {"Pd": [2.73, 2.77, 2.89, 2.91, 3.04, 3.07, 3.5, 3.51], "Si": [2.93, 3.05, 3.07, 3.09, 3.29]}}, "E": {"energy, eV": null, "form": "The guest lies 0.94 Å from the nearest site, which is one of Pd. Sites with no atom of their own within 0.7 Å: Pd (0.9 Å from the guest), Si (2.0 Å from the guest), Si (2.1 Å from the guest), Si (3.2 Å from the guest). An atom of Si (2.9 Å from the guest) lies off the sites, or shares one. An atom of Si (3.0 Å from the guest) lies off the sites, or shares one. An atom of Si (3.0 Å from the guest) lies off the sites, or shares one. An atom of Pd (3.8 Å from the guest) lies off the sites, or shares one.", "guest's nearest atoms' distances, Å": {"Pd": [2.69, 2.78, 2.94, 2.95, 3.04, 3.12, 3.49], "Si": [2.91, 2.98, 2.98, 3.19, 3.3]}}, "F": {"energy, eV": null, "form": "The guest lies 0.92 Å from the nearest site, which is one of Pd. Sites with no atom of their own within 0.7 Å: Pd (0.9 Å from the guest), Si (2.0 Å from the guest), Si (2.1 Å from the guest), Si (3.1 Å from the guest), Pd (5.0 Å from the guest). An atom of Si (2.9 Å from the guest) lies off the sites, or shares one. An atom of Si (2.9 Å from the guest) lies off the sites, or shares one. An atom of Si (3.0 Å from the guest) lies off the sites, or shares one. An atom of Pd (3.8 Å from the guest) lies off the sites, or shares one. An atom of Pd (5.6 Å from the guest) lies off the sites, or shares one.", "guest's nearest atoms' distances, Å": {"Pd": [2.75, 2.82, 2.87, 3.0, 3.07, 3.08, 3.49, 3.51, 3.57], "Si": [2.88, 2.9, 2.96, 3.16, 3.35, 3.55]}}, "G": {"energy, eV": null, "form": "The guest is on a site of Pd, 0.35 Å from its centre. Sites with no atom of their own within 0.7 Å: Pd (5.2 Å from the guest), Si (5.8 Å from the guest). An atom of Pd (4.4 Å from the guest) lies off the sites, or shares one. An atom of Pd (5.5 Å from the guest) lies off the sites, or shares one. An atom of Si (6.5 Å from the guest) lies off the sites, or shares one.", "guest's nearest atoms' distances, Å": {"Si": [2.73, 2.81, 2.87, 2.96, 2.99], "Pd": [2.74, 2.86, 2.91, 2.98, 3.09, 3.12, 3.21, 3.27, 3.37, 3.45]}}, "H": {"energy, eV": null, "form": "The guest is on a site of Pd, 0.18 Å from its centre. Site with no atom of its own within 0.7 Å: Si (5.7 Å from the guest). An atom of Pd (4.3 Å from the guest) lies off the sites, or shares one. An atom of Si (6.5 Å from the guest) lies off the sites, or shares one.", "guest's nearest atoms' distances, Å": {"Si": [2.67, 2.8, 2.85, 2.89, 2.91], "Pd": [2.73, 2.83, 2.88, 2.89, 2.97, 2.98, 3.25, 3.35, 3.4]}}}, "hops": [{"from": "A", "to": "B", "in which": "an atom of Pd moves 2.41 Å, an atom of Si moves 2.21 Å, an atom of Pd moves 1.66 Å and the guest moves 1.1 Å", "top, eV": 2.33}, {"from": "B", "to": "C", "top, eV": null, "note": "No saddle was shown to join these forms. The path is a learned potential's or a straight one, which DFT checked only by single points."}, {"from": "D", "to": "E", "in which": "an atom of Pd moves 1.42 Å and an atom of Si moves 1.2 Å", "top, eV": 1.96}, {"from": "F", "to": "G", "top, eV": null, "note": "No saddle was shown to join these forms. The path is a learned potential's or a straight one, which DFT checked only by single points."}, {"from": "H", "to": "H", "top, eV": null, "note": "No saddle was shown to join these forms. The path is a learned potential's or a straight one, which DFT checked only by single points."}, {"from": "G", "to": "F", "top, eV": null, "note": "No saddle was shown to join these forms. The path is a learned potential's or a straight one, which DFT checked only by single points."}, {"from": "E", "to": "D", "in which": "an atom of Pd moves 1.42 Å and an atom of Si moves 1.2 Å", "top, eV": 1.96}, {"from": "C", "to": "B", "top, eV": null, "note": "No saddle was shown to join these forms. The path is a learned potential's or a straight one, which DFT checked only by single points."}, {"from": "B", "to": "A", "in which": "an atom of Pd moves 2.41 Å, an atom of Si moves 2.21 Å, an atom of Pd moves 1.66 Å and the guest moves 1.1 Å", "top, eV": 2.33}]}, "notes_on_the_results": {"doubts": ["The fixed cell holds 0.36 eV of strain with the lowest interstitial, and in a larger one its energy would probably be lower by half of that or more.", "With the highest saddle the whole cell distorts (its far half by 0.13 Å), so its energy may depend much on the cell's size.", "The fixed cell holds 0.61 eV of strain with the highest saddle, and in a larger one its energy would probably be lower by half of that or more.", "The fixed cell holds 0.68 eV of strain with the highest saddle of a further direction, and in a larger one its energy would probably be lower by half of that or more.", "At a limiting saddle it's mostly the host's atoms that move, so its prefactor assumes a quantum of 20 meV for them.", "A hop on the path lies only a little under the highest by a single point, and its saddle wasn't converged, so that barrier might be higher."]}, "run_times": ["a perfect crystal, relaxed in r²SCAN in VASP, 4 runs (1 to 9 atoms): 72 to 520 s each on 32 vCPUs (AMD EPYC, Intel Xeon).", "a perfect crystal, relaxed in PBEsol in VASP, 3 runs (1 to 9 atoms): 35 to 534 s each on 32 vCPUs (AMD EPYC, Intel Xeon).", "a perfect crystal, relaxed in RPBE in VASP, 3 runs (1 to 9 atoms): 33 to 388 s each on 32 vCPUs (AMD EPYC, Intel Xeon).", "a perfect crystal, relaxed in r²SCAN+rVV10 in VASP, 3 runs (1 to 9 atoms): 38 to 1,070 s each on 32 vCPUs (AMD EPYC, Intel Xeon).", "a reference gas, relaxed in r²SCAN in VASP, with its vibrations (1 atoms): 55 s on 16 vCPUs (AMD EPYC).", "a reference gas, relaxed in PBEsol in VASP, with its vibrations (1 atoms): 25 s on 16 vCPUs (Intel Xeon).", "a reference gas, relaxed in RPBE in VASP, with its vibrations (1 atoms): 31 s on 16 vCPUs (AMD EPYC).", "a reference gas, relaxed in r²SCAN+rVV10 in VASP, with its vibrations (1 atoms): 80 s on 16 vCPUs (Intel Xeon).", "single points in r²SCAN and r²SCAN+rVV10 in VASP, with Bader charges by critic2, and r²SCAN's levels on the fine mesh, 7 runs (108 to 109 atoms): 1,370 to 7,373 s each on 32 vCPUs (AMD EPYC, Intel Xeon).", "a PBEsol single point in VASP, on the coarse mesh, 7 runs (108 to 109 atoms): 455 to 1,936 s each on 16 vCPUs (AMD EPYC, Intel Xeon).", "a RPBE single point in VASP, on the coarse mesh, 7 runs (108 to 109 atoms): 492 to 2,096 s each on 16 vCPUs (AMD EPYC, Intel Xeon).", "a search for forms and paths with the learned potential PET-OMat-S 1.0, which only proposes structures (109 atoms): 1,431 s on 8 vCPUs (Intel Xeon).", "a search for forms and paths with the learned potential PET-MAD-S 1.6, which only proposes structures (109 atoms): 2,070 s on 8 vCPUs (Intel Xeon).", "the choice of the next runs, with any further paths from the learned potential PET-OMat-S 1.0, 10 runs: 2 to 313 s each on 4 vCPUs (AMD EPYC, Intel Xeon).", "a r²SCAN single point in VASP, to screen a proposed structure, 81 runs (109 atoms): 444 to 1,830 s each on 16 vCPUs (AMD EPYC, Intel Xeon).", "a r²SCAN relaxation in VASP, with the guest's force constants, 3 runs (109 atoms): 2,765 to 5,493 s each on 32 vCPUs (AMD EPYC, Intel Xeon).", "a r²SCAN search for a saddle in VASP, with the guest's force constants and a descent to its ends, 12 runs (109 atoms): 1,254 to 17,009 s each on 32 vCPUs (AMD EPYC, Intel Xeon).", "PBEsol single points in VASP, with and without spin, 2 runs (109 atoms): 1,081 to 1,204 s each on 16 vCPUs (AMD EPYC, Intel Xeon)."]}